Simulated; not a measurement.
{"formula": "BaBi(BF4)F6", "space_group": "Pnma", "property": "elastic stiffness", "method": {"name": "r²SCAN, from the stresses under small strains with the atoms relaxed, at 0 K", "program": "dft", "known_error": "In our tests of r²SCAN on semiconductors and insulators without moments, the bulk modulus was typically 6% from the measured one (167 crystals), and the shear modulus 4%, mostly too high (57)."}, "notes": ["The values leave out spin–orbit coupling.", "The remaining notes are on the crystal's structure and ground state.", "The gap of a halide in r²SCAN is typically 25 to 35% too narrow, by our tests."], "caution": "Some of these results are doubtful; see the notes after them.", "values": {"bulk_modulus_GPa": null, "shear_modulus_GPa": null, "young_modulus_GPa": null, "poisson_ratio": null, "elastically_stable": null, "elastic_constants_GPa": null, "density_g_per_cm3": 4.22}, "structure": {"cell": {"a": 10.812, "b": 6.785, "c": 11.75}, "sites": [["Ba", "4c", 0.2198, 0.25, 0.0932], ["Bi", "4c", 0.4992, 0.25, 0.7889], ["B", "4c", 0.3446, 0.25, 0.4199], ["F", "4c", 0.104, 0.25, 0.8504], ["F", "4c", 0.3011, 0.25, 0.308], ["F", "4c", 0.3964, 0.25, 0.9311], ["F", "4c", 0.4745, 0.25, 0.4193], ["F", "8d", 0.1036, 0.0379, 0.6416], ["F", "8d", 0.1122, 0.5429, 0.2231], ["F", "8d", 0.1979, 0.5821, 0.9765]], "relaxed_in": "r²SCAN", "starting_structure": "a guess, made by putting other elements into another crystal's structure, and relaxing or resizing it with learned potentials"}, "ground_state": {"method": "r²SCAN", "program": "dft", "energy_above_hull_meV_per_atom": 0, "magnetic_order": "none"}, "notes_on_the_results": {"notes": ["A strain of about 1% moves atoms by up to 0.48 Å, and that cell ends about 3 meV per atom below the relaxed crystal. So the crystal is unstable, or only a small barrier keeps it from a lower structure, and there are no reliable elastic constants. Atoms of the site F4, counting that element's sites in the structure's order, move furthest, one of them roughly along b, under the strain ε₃ = −1%, ε₆ = +1.5% (x along a and y in the plane of a and b).", "A linear fit to the stresses all the same gives, in GPa, C₁₁ = 26.9, C₁₂ = 16.4, C₁₃ = 5.8, C₂₂ = 42.5, C₂₃ = 14.7, C₃₃ = 20.5, C₄₄ = 15.0, C₅₅ = 7.1, C₆₆ = 8.9 (atoms relaxed under strains of about 1%, x along a and y in the plane of a and b). Hill's mean of those gives a bulk modulus of 16.3 GPa and a shear modulus of 9.2 GPa. These numbers may be far off, and don't count as results.", "That fit includes the lower structure's stress, so its numbers aren't this crystal's."]}, "run_times": {"this_property": ["r²SCAN relaxation in a fixed cell for the elastic constants, 6 runs (52 atoms, 24 k-points): from 64 s (7 steps) to 3.2 min (8 steps) on 16 vCPUs (Intel Xeon), summing to 11 min."]}}